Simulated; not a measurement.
{"series": "Vacancies, alone or with a guest, diffusing along the Σ7 (321)[-111] symmetric tilt boundary of NiAl (CsCl type)", "what_changes": "the moving element", "about": "These values are gathered from the members' own records, and the series may have further members that aren't given here. A pair of members is compared in the methods that have both. The methods disagree on it if two put it in opposite orders, each by more than any stated margin, and it's otherwise too close to tell if one is within that margin. Signs are counted likewise. A percentage is null where the mean size is within the margin. Agreement between methods doesn't show that they're right.", "quantities": [{"quantity": "migration barrier in the easiest direction, in eV", "methods_and_checks": [{"for": ["the Al vacancy", "Si in place of Ni, with one Ni vacancy", "P in place of Ni, with one Ni vacancy", "S in place of Ni, with one Ni vacancy", "Cl in place of Ni, with one Ni vacancy", "Ti in place of Ni, with one Ni vacancy", "the Ni vacancy", "Cu in place of Ni, with one Ni vacancy"], "about": "r²SCAN forms and saddles in the DFT code, from a learned potential's search, with the other methods as single points on those structures, scaled to their own lattices. They're at 0 K, with one defect in a small periodic cell. Each migration barrier counts from the lowest state in its own cell, so a boundary that binds the mover can have a higher one than the crystal and still carry more. A migration barrier leaves out the cost of forming the defect. Antisites weren't sought beside a guest, while one of the host's own defects stands for any small group that was found with that atom less or more. Too few measurements could be compared to pass or fail our migration barriers in conducting compounds. The mean error of r²SCAN was 1.56 eV for 3 loosely measured activation energies of guests in films of TiN (205% of their size, with all of ours too high). Such measurements disagree widely, and a film may have open gaps between its grains."}, {"for": ["Mn in place of Ni, with one Ni vacancy", "Co in place of Ni, with one Ni vacancy"], "about": "r²SCAN forms and saddles in the DFT code, from a learned potential's search, with the other methods as single points on those structures, scaled to their own lattices. They're at 0 K, with one defect in a small periodic cell. Each migration barrier counts from the lowest state in its own cell, so a boundary that binds the mover can have a higher one than the crystal and still carry more. A migration barrier leaves out the cost of forming the defect. Antisites weren't sought beside a guest, while one of the host's own defects stands for any small group that was found with that atom less or more. Too few measurements could be compared to pass or fail our migration barriers in conducting compounds. The mean error of r²SCAN was 1.56 eV for 3 loosely measured activation energies of guests in films of TiN (205% of their size, with all of ours too high). Such measurements disagree widely, and a film may have open gaps between its grains."}], "members": [{"member": "the Al vacancy", "note": "At the boundary its lowest form is Ni on Al and an empty site of Ni, which in r²SCAN is 0.31 eV under the lowest listed one with no antisite. In the perfect crystal its lowest form is Ni on Al and an empty site of Ni, which in r²SCAN is 0.48 eV under the lowest listed one with no antisite.", "r²SCAN": 1.48, "PBEsol": 1.47, "RPBE": 1.27}, {"member": "Si in place of Ni, with one Ni vacancy", "note": "In the perfect crystal its lowest form is Al on Ni, Si on Al and an empty site of Ni, which in r²SCAN is 0.19 eV under the lowest listed one with no antisite. For Si in place of Ni, with one Ni vacancy, at the boundary: its route along [-111] passes a form with an atom on another element's site, and such routes weren't sought systematically.", "r²SCAN": 2.0, "PBEsol": 1.97, "RPBE": 1.78}, {"member": "P in place of Ni, with one Ni vacancy", "note": "For P in place of Ni, with one Ni vacancy, at the boundary: at its highest point in either direction the two sides have sheared by 0.5 Å, which one defect couldn't do to a wide boundary, so that barrier may depend on the cell's width.", "r²SCAN": 1.9, "PBEsol": 1.8, "RPBE": 1.7}, {"member": "S in place of Ni, with one Ni vacancy", "r²SCAN": 1.91, "PBEsol": 1.8, "RPBE": 1.61}, {"member": "Cl in place of Ni, with one Ni vacancy", "note": "For Cl in place of Ni, with one Ni vacancy, at the boundary: its route along [-111] passes a form with an atom on another element's site, and such routes weren't sought systematically.", "r²SCAN": 2.07, "PBEsol": 1.92, "RPBE": 1.89}, {"member": "Ti in place of Ni, with one Ni vacancy", "note": "For Ti in place of Ni, with one Ni vacancy, at the boundary: in this narrow cell it can travel through its periodic image, by a closed row of displaced atoms or by leaving a part of itself behind, which is no lone defect's route. Such forms, and the hops whose proposed paths do so, were set aside. For Ti in place of Ni, with one Ni vacancy, at the boundary: the final single point at its highest point along [-111] is magnetic, which lowers it by 0.05 eV in r²SCAN, and it wasn't relaxed in that state.", "r²SCAN": 2.22, "PBEsol": 2.23, "RPBE": 2.04}, {"member": "Mn in place of Ni, with one Ni vacancy", "r²SCAN": 2.41, "PBEsol": 2.17, "RPBE": 1.99}, {"member": "Co in place of Ni, with one Ni vacancy", "r²SCAN": 2.31, "PBEsol": 2.26, "RPBE": 2.06}, {"member": "the Ni vacancy", "r²SCAN": 1.74, "PBEsol": 1.62, "RPBE": 1.48}, {"member": "Cu in place of Ni, with one Ni vacancy", "r²SCAN": 2.13, "PBEsol": 2.08, "RPBE": 1.87}], "agreement": {"margin": 0.05, "PBEsol against r²SCAN": {"on_each_member's_sign": {"agree": 10, "disagree": 0}, "on_each_pair's_order": {"agree": 40, "disagree": 2, "too_close_to_tell": 3}, "mean_difference": -0.085, "mean_absolute_difference_as_percent_of_the_mean_size": 4.3, "mean_absolute_difference_in_changes_between_members_as_percent_of_their_mean_size": 26.6}, "RPBE against r²SCAN": {"on_each_member's_sign": {"agree": 10, "disagree": 0}, "on_each_pair's_order": {"agree": 40, "disagree": 1, "too_close_to_tell": 4}, "mean_difference": -0.248, "mean_absolute_difference_as_percent_of_the_mean_size": 12.3, "mean_absolute_difference_in_changes_between_members_as_percent_of_their_mean_size": 23.7}}}, {"quantity": "segregation energy of the lowest state, in eV (negative where it's bound)", "methods_and_checks": [{"for": ["the Al vacancy", "Si in place of Ni, with one Ni vacancy", "P in place of Ni, with one Ni vacancy", "S in place of Ni, with one Ni vacancy", "Cl in place of Ni, with one Ni vacancy", "Ti in place of Ni, with one Ni vacancy", "the Ni vacancy", "Cu in place of Ni, with one Ni vacancy"], "about": "r²SCAN forms and saddles in the DFT code, from a learned potential's search, with the other methods as single points on those structures, scaled to their own lattices. They're at 0 K, with one defect in a small periodic cell. Each migration barrier counts from the lowest state in its own cell, so a boundary that binds the mover can have a higher one than the crystal and still carry more. A migration barrier leaves out the cost of forming the defect. Antisites weren't sought beside a guest, while one of the host's own defects stands for any small group that was found with that atom less or more. Too few measurements could be compared to pass or fail our migration barriers in conducting compounds. The mean error of r²SCAN was 1.56 eV for 3 loosely measured activation energies of guests in films of TiN (205% of their size, with all of ours too high). Such measurements disagree widely, and a film may have open gaps between its grains. "}, {"for": ["Mn in place of Ni, with one Ni vacancy", "Co in place of Ni, with one Ni vacancy"], "about": "r²SCAN forms and saddles in the DFT code, from a learned potential's search, with the other methods as single points on those structures, scaled to their own lattices. They're at 0 K, with one defect in a small periodic cell. Each migration barrier counts from the lowest state in its own cell, so a boundary that binds the mover can have a higher one than the crystal and still carry more. A migration barrier leaves out the cost of forming the defect. Antisites weren't sought beside a guest, while one of the host's own defects stands for any small group that was found with that atom less or more. Too few measurements could be compared to pass or fail our migration barriers in conducting compounds. The mean error of r²SCAN was 1.56 eV for 3 loosely measured activation energies of guests in films of TiN (205% of their size, with all of ours too high). Such measurements disagree widely, and a film may have open gaps between its grains. "}], "members": [{"member": "the Al vacancy", "note": "At the boundary its lowest form is Ni on Al and an empty site of Ni, which in r²SCAN is 0.31 eV under the lowest listed one with no antisite. In the perfect crystal its lowest form is Ni on Al and an empty site of Ni, which in r²SCAN is 0.48 eV under the lowest listed one with no antisite.", "r²SCAN": -0.54, "PBEsol": -0.5, "RPBE": -0.48}, {"member": "Si in place of Ni, with one Ni vacancy", "note": "In the perfect crystal its lowest form is Al on Ni, Si on Al and an empty site of Ni, which in r²SCAN is 0.19 eV under the lowest listed one with no antisite. For Si in place of Ni, with one Ni vacancy, at the boundary: its route along [-111] passes a form with an atom on another element's site, and such routes weren't sought systematically. For Si in place of Ni, with one Ni vacancy, in the perfect crystal: its lowest form has an atom on another element's site, and might come apart. Such forms weren't sought systematically, so other cells may have one that was missed. In r²SCAN, at the relaxations' settings, it lies 0.13 eV under the lowest relaxed form with none, from which its barriers would be that much lower. For Si in place of Ni, with one Ni vacancy, in the perfect crystal: its route in any direction passes a form with an atom on another element's site, and such routes weren't sought systematically.", "r²SCAN": -1.19, "PBEsol": -1.2, "RPBE": -1.15}, {"member": "P in place of Ni, with one Ni vacancy", "note": "For P in place of Ni, with one Ni vacancy, at the boundary: at its highest point in either direction the two sides have sheared by 0.5 Å, which one defect couldn't do to a wide boundary, so that barrier may depend on the cell's width. For P in place of Ni, with one Ni vacancy, in the perfect crystal: its route in any direction passes a form with an atom on another element's site, and such routes weren't sought systematically.", "r²SCAN": -1.64, "PBEsol": -1.47, "RPBE": -1.38}, {"member": "S in place of Ni, with one Ni vacancy", "r²SCAN": -1.72, "PBEsol": -1.47, "RPBE": -1.38}, {"member": "Cl in place of Ni, with one Ni vacancy", "note": "For Cl in place of Ni, with one Ni vacancy, at the boundary: its route along [-111] passes a form with an atom on another element's site, and such routes weren't sought systematically.", "r²SCAN": -1.91, "PBEsol": -1.62, "RPBE": -1.6}, {"member": "Ti in place of Ni, with one Ni vacancy", "note": "For Ti in place of Ni, with one Ni vacancy, at the boundary: in this narrow cell it can travel through its periodic image, by a closed row of displaced atoms or by leaving a part of itself behind, which is no lone defect's route. Such forms, and the hops whose proposed paths do so, were set aside. For Ti in place of Ni, with one Ni vacancy, at the boundary: the final single point at its highest point along [-111] is magnetic, which lowers it by 0.05 eV in r²SCAN, and it wasn't relaxed in that state.", "r²SCAN": -1.19, "PBEsol": -1.11, "RPBE": -0.99}, {"member": "Mn in place of Ni, with one Ni vacancy", "r²SCAN": -0.59, "PBEsol": -0.24, "RPBE": -0.36}, {"member": "Co in place of Ni, with one Ni vacancy", "r²SCAN": -0.1, "PBEsol": -0.07, "RPBE": -0.08}, {"member": "the Ni vacancy", "r²SCAN": -0.09, "PBEsol": -0.05, "RPBE": -0.04}, {"member": "Cu in place of Ni, with one Ni vacancy", "r²SCAN": -0.37, "PBEsol": -0.33, "RPBE": -0.31}], "agreement": {"margin": 0.05, "PBEsol against r²SCAN": {"on_each_member's_sign": {"agree": 9, "disagree": 0, "too_close_to_tell": 1}, "on_each_pair's_order": {"agree": 40, "disagree": 1, "too_close_to_tell": 4}, "mean_difference": 0.128, "mean_absolute_difference_as_percent_of_the_mean_size": 13.9, "mean_absolute_difference_in_changes_between_members_as_percent_of_their_mean_size": 17.9}, "RPBE against r²SCAN": {"on_each_member's_sign": {"agree": 9, "disagree": 0, "too_close_to_tell": 1}, "on_each_pair's_order": {"agree": 40, "disagree": 0, "too_close_to_tell": 5}, "mean_difference": 0.157, "mean_absolute_difference_as_percent_of_the_mean_size": 16.8, "mean_absolute_difference_in_changes_between_members_as_percent_of_their_mean_size": 17.7}}}, {"quantity": "migration barrier in the easiest direction less the perfect crystal's, in eV", "methods_and_checks": [{"for": ["the Al vacancy", "Si in place of Ni, with one Ni vacancy", "P in place of Ni, with one Ni vacancy", "S in place of Ni, with one Ni vacancy", "Cl in place of Ni, with one Ni vacancy", "Ti in place of Ni, with one Ni vacancy", "the Ni vacancy", "Cu in place of Ni, with one Ni vacancy"], "about": "r²SCAN forms and saddles in the DFT code, from a learned potential's search, with the other methods as single points on those structures, scaled to their own lattices. They're at 0 K, with one defect in a small periodic cell. Each migration barrier counts from the lowest state in its own cell, so a boundary that binds the mover can have a higher one than the crystal and still carry more. A migration barrier leaves out the cost of forming the defect. Antisites weren't sought beside a guest, while one of the host's own defects stands for any small group that was found with that atom less or more. Too few measurements could be compared to pass or fail our migration barriers in conducting compounds. The mean error of r²SCAN was 1.56 eV for 3 loosely measured activation energies of guests in films of TiN (205% of their size, with all of ours too high). Such measurements disagree widely, and a film may have open gaps between its grains."}, {"for": ["Mn in place of Ni, with one Ni vacancy", "Co in place of Ni, with one Ni vacancy"], "about": "r²SCAN forms and saddles in the DFT code, from a learned potential's search, with the other methods as single points on those structures, scaled to their own lattices. They're at 0 K, with one defect in a small periodic cell. Each migration barrier counts from the lowest state in its own cell, so a boundary that binds the mover can have a higher one than the crystal and still carry more. A migration barrier leaves out the cost of forming the defect. Antisites weren't sought beside a guest, while one of the host's own defects stands for any small group that was found with that atom less or more. Too few measurements could be compared to pass or fail our migration barriers in conducting compounds. The mean error of r²SCAN was 1.56 eV for 3 loosely measured activation energies of guests in films of TiN (205% of their size, with all of ours too high). Such measurements disagree widely, and a film may have open gaps between its grains."}], "members": [{"member": "the Al vacancy", "note": "At the boundary its lowest form is Ni on Al and an empty site of Ni, which in r²SCAN is 0.31 eV under the lowest listed one with no antisite. In the perfect crystal its lowest form is Ni on Al and an empty site of Ni, which in r²SCAN is 0.48 eV under the lowest listed one with no antisite.", "r²SCAN": -0.51, "PBEsol": -0.44, "RPBE": -0.38}, {"member": "Si in place of Ni, with one Ni vacancy", "note": "In the perfect crystal its lowest form is Al on Ni, Si on Al and an empty site of Ni, which in r²SCAN is 0.19 eV under the lowest listed one with no antisite. For Si in place of Ni, with one Ni vacancy, at the boundary: its route along [-111] passes a form with an atom on another element's site, and such routes weren't sought systematically. For Si in place of Ni, with one Ni vacancy, in the perfect crystal: its lowest form has an atom on another element's site, and might come apart. Such forms weren't sought systematically, so other cells may have one that was missed. In r²SCAN, at the relaxations' settings, it lies 0.13 eV under the lowest relaxed form with none, from which its barriers would be that much lower. For Si in place of Ni, with one Ni vacancy, in the perfect crystal: its route in any direction passes a form with an atom on another element's site, and such routes weren't sought systematically.", "r²SCAN": -0.18, "PBEsol": -0.08, "RPBE": -0.03}, {"member": "P in place of Ni, with one Ni vacancy", "note": "For P in place of Ni, with one Ni vacancy, at the boundary: at its highest point in either direction the two sides have sheared by 0.5 Å, which one defect couldn't do to a wide boundary, so that barrier may depend on the cell's width. For P in place of Ni, with one Ni vacancy, in the perfect crystal: its route in any direction passes a form with an atom on another element's site, and such routes weren't sought systematically.", "r²SCAN": -0.09, "PBEsol": -0.16, "RPBE": -0.12}, {"member": "S in place of Ni, with one Ni vacancy", "r²SCAN": -0.77, "PBEsol": -0.7, "RPBE": -0.7}, {"member": "Cl in place of Ni, with one Ni vacancy", "note": "For Cl in place of Ni, with one Ni vacancy, at the boundary: its route along [-111] passes a form with an atom on another element's site, and such routes weren't sought systematically.", "r²SCAN": -0.96, "PBEsol": -0.87, "RPBE": -0.69}, {"member": "Ti in place of Ni, with one Ni vacancy", "note": "For Ti in place of Ni, with one Ni vacancy, at the boundary: in this narrow cell it can travel through its periodic image, by a closed row of displaced atoms or by leaving a part of itself behind, which is no lone defect's route. Such forms, and the hops whose proposed paths do so, were set aside. For Ti in place of Ni, with one Ni vacancy, at the boundary: the final single point at its highest point along [-111] is magnetic, which lowers it by 0.05 eV in r²SCAN, and it wasn't relaxed in that state.", "r²SCAN": -0.65, "PBEsol": -0.51, "RPBE": -0.43}, {"member": "Mn in place of Ni, with one Ni vacancy", "r²SCAN": -0.43, "PBEsol": -0.52, "RPBE": -0.42}, {"member": "Co in place of Ni, with one Ni vacancy", "r²SCAN": -0.88, "PBEsol": -0.86, "RPBE": -0.76}, {"member": "the Ni vacancy", "r²SCAN": -1.05, "PBEsol": -1.02, "RPBE": -0.9}, {"member": "Cu in place of Ni, with one Ni vacancy", "r²SCAN": -0.69, "PBEsol": -0.59, "RPBE": -0.53}], "agreement": {"margin": 0.05, "PBEsol against r²SCAN": {"on_each_member's_sign": {"agree": 10, "disagree": 0}, "on_each_pair's_order": {"agree": 40, "disagree": 2, "too_close_to_tell": 3}, "mean_difference": 0.046, "mean_absolute_difference_as_percent_of_the_mean_size": 12.6, "mean_absolute_difference_in_changes_between_members_as_percent_of_their_mean_size": 22.4}, "RPBE against r²SCAN": {"on_each_member's_sign": {"agree": 9, "disagree": 0, "too_close_to_tell": 1}, "on_each_pair's_order": {"agree": 38, "disagree": 2, "too_close_to_tell": 5}, "mean_difference": 0.125, "mean_absolute_difference_as_percent_of_the_mean_size": 21.1, "mean_absolute_difference_in_changes_between_members_as_percent_of_their_mean_size": 27.5}}}, {"quantity": "activation energy of that mover's dilute flux in the easiest direction less the perfect crystal's, in eV (with the segregation energy counted)", "methods_and_checks": [{"for": ["the Al vacancy", "Si in place of Ni, with one Ni vacancy", "P in place of Ni, with one Ni vacancy", "S in place of Ni, with one Ni vacancy", "Cl in place of Ni, with one Ni vacancy", "Ti in place of Ni, with one Ni vacancy", "the Ni vacancy", "Cu in place of Ni, with one Ni vacancy"], "about": "r²SCAN forms and saddles in the DFT code, from a learned potential's search, with the other methods as single points on those structures, scaled to their own lattices. They're at 0 K, with one defect in a small periodic cell. Each migration barrier counts from the lowest state in its own cell, so a boundary that binds the mover can have a higher one than the crystal and still carry more. A migration barrier leaves out the cost of forming the defect. Antisites weren't sought beside a guest, while one of the host's own defects stands for any small group that was found with that atom less or more. Too few measurements could be compared to pass or fail our migration barriers in conducting compounds. The mean error of r²SCAN was 1.56 eV for 3 loosely measured activation energies of guests in films of TiN (205% of their size, with all of ours too high). Such measurements disagree widely, and a film may have open gaps between its grains. "}, {"for": ["Mn in place of Ni, with one Ni vacancy", "Co in place of Ni, with one Ni vacancy"], "about": "r²SCAN forms and saddles in the DFT code, from a learned potential's search, with the other methods as single points on those structures, scaled to their own lattices. They're at 0 K, with one defect in a small periodic cell. Each migration barrier counts from the lowest state in its own cell, so a boundary that binds the mover can have a higher one than the crystal and still carry more. A migration barrier leaves out the cost of forming the defect. Antisites weren't sought beside a guest, while one of the host's own defects stands for any small group that was found with that atom less or more. Too few measurements could be compared to pass or fail our migration barriers in conducting compounds. The mean error of r²SCAN was 1.56 eV for 3 loosely measured activation energies of guests in films of TiN (205% of their size, with all of ours too high). Such measurements disagree widely, and a film may have open gaps between its grains. "}], "members": [{"member": "the Al vacancy", "note": "At the boundary its lowest form is Ni on Al and an empty site of Ni, which in r²SCAN is 0.31 eV under the lowest listed one with no antisite. In the perfect crystal its lowest form is Ni on Al and an empty site of Ni, which in r²SCAN is 0.48 eV under the lowest listed one with no antisite.", "r²SCAN": -1.05, "PBEsol": -0.94, "RPBE": -0.86}, {"member": "Si in place of Ni, with one Ni vacancy", "note": "In the perfect crystal its lowest form is Al on Ni, Si on Al and an empty site of Ni, which in r²SCAN is 0.19 eV under the lowest listed one with no antisite. For Si in place of Ni, with one Ni vacancy, at the boundary: its route along [-111] passes a form with an atom on another element's site, and such routes weren't sought systematically. For Si in place of Ni, with one Ni vacancy, in the perfect crystal: its lowest form has an atom on another element's site, and might come apart. Such forms weren't sought systematically, so other cells may have one that was missed. In r²SCAN, at the relaxations' settings, it lies 0.13 eV under the lowest relaxed form with none, from which its barriers would be that much lower. For Si in place of Ni, with one Ni vacancy, in the perfect crystal: its route in any direction passes a form with an atom on another element's site, and such routes weren't sought systematically.", "r²SCAN": -1.37, "PBEsol": -1.28, "RPBE": -1.18}, {"member": "P in place of Ni, with one Ni vacancy", "note": "For P in place of Ni, with one Ni vacancy, at the boundary: at its highest point in either direction the two sides have sheared by 0.5 Å, which one defect couldn't do to a wide boundary, so that barrier may depend on the cell's width. For P in place of Ni, with one Ni vacancy, in the perfect crystal: its route in any direction passes a form with an atom on another element's site, and such routes weren't sought systematically.", "r²SCAN": -1.73, "PBEsol": -1.63, "RPBE": -1.5}, {"member": "S in place of Ni, with one Ni vacancy", "r²SCAN": -2.49, "PBEsol": -2.17, "RPBE": -2.09}, {"member": "Cl in place of Ni, with one Ni vacancy", "note": "For Cl in place of Ni, with one Ni vacancy, at the boundary: its route along [-111] passes a form with an atom on another element's site, and such routes weren't sought systematically.", "r²SCAN": -2.87, "PBEsol": -2.49, "RPBE": -2.29}, {"member": "Ti in place of Ni, with one Ni vacancy", "note": "For Ti in place of Ni, with one Ni vacancy, at the boundary: in this narrow cell it can travel through its periodic image, by a closed row of displaced atoms or by leaving a part of itself behind, which is no lone defect's route. Such forms, and the hops whose proposed paths do so, were set aside. For Ti in place of Ni, with one Ni vacancy, at the boundary: the final single point at its highest point along [-111] is magnetic, which lowers it by 0.05 eV in r²SCAN, and it wasn't relaxed in that state.", "r²SCAN": -1.83, "PBEsol": -1.62, "RPBE": -1.43}, {"member": "Mn in place of Ni, with one Ni vacancy", "r²SCAN": -1.02, "PBEsol": -0.77, "RPBE": -0.78}, {"member": "Co in place of Ni, with one Ni vacancy", "r²SCAN": -0.99, "PBEsol": -0.93, "RPBE": -0.84}, {"member": "the Ni vacancy", "r²SCAN": -1.14, "PBEsol": -1.07, "RPBE": -0.94}, {"member": "Cu in place of Ni, with one Ni vacancy", "r²SCAN": -1.06, "PBEsol": -0.92, "RPBE": -0.84}], "agreement": {"margin": 0.05, "PBEsol against r²SCAN": {"on_each_member's_sign": {"agree": 10, "disagree": 0}, "on_each_pair's_order": {"agree": 38, "disagree": 0, "too_close_to_tell": 7}, "mean_difference": 0.173, "mean_absolute_difference_as_percent_of_the_mean_size": 11.1, "mean_absolute_difference_in_changes_between_members_as_percent_of_their_mean_size": 17.4}, "RPBE against r²SCAN": {"on_each_member's_sign": {"agree": 10, "disagree": 0}, "on_each_pair's_order": {"agree": 38, "disagree": 1, "too_close_to_tell": 6}, "mean_difference": 0.28, "mean_absolute_difference_as_percent_of_the_mean_size": 18.0, "mean_absolute_difference_in_changes_between_members_as_percent_of_their_mean_size": 19.6}}}]}